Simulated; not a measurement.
{"formula": "Sc4AuZn3", "space_group": "P4/mmm", "property": "plasma frequency and Fermi velocity", "method": {"name": "r²SCAN", "program": "The DFT code and BoltzTraP2 26.3.1", "known_error": "In our tests on 28 metals, its plasma frequencies missed the measured ones by 13% in the median and were mostly too high, most of all in the magnets Fe and FeSn, at 1.7 and 2.6 times the measured."}, "notes": ["BoltzTraP2 interpolated the bands from 354 irreducible k-points. The sums over the Fermi surface are at 300 K, without spin–orbit coupling. The plasma frequency is Drude's, unscreened. All electrons are taken to have one mean free path λ, which isn't calculated. Correlations that make electrons heavier are left out."], "structure": {"cell": {"a": 4.728, "c": 6.671}, "sites": [["Sc", "4i", 0, 0.5, 0.2526], ["Au", "1a", 0, 0, 0], ["Zn", "1b", 0, 0, 0.5], ["Zn", "1c", 0.5, 0.5, 0], ["Zn", "1d", 0.5, 0.5, 0.5]], "relaxed_in": "r²SCAN", "starting_structure": "a guess, made by putting other elements into another crystal's structure, and relaxing or resizing it with learned potentials"}, "values": {"plasma_frequency_eV": 3.21, "rms_fermi_velocity_1e5_m_per_s": 3.76, "resistivity_times_mean_free_path_1e-16_ohm_m2": 19.4, "lowest_plasma_frequency_eV": 3.12, "highest_plasma_frequency_eV": 3.38, "resistivity_times_mean_free_path_along_best_axis_1e-16_ohm_m2": 18.9, "resistivity_times_mean_free_path_along_worst_axis_1e-16_ohm_m2": 19.6}, "ground_state": {"method": "r²SCAN", "program": "dft", "energy_above_hull_meV_per_atom": 0, "magnetic_order": "none"}, "notes_on_the_results": {"notes": ["The plasma frequency is 3.12 eV in the ab plane and 3.38 along c, with a root mean square of 3.21. On their own k-mesh, these sums have 0.52 states per eV and atom at the Fermi level.", "The resistivity times λ is 19.6 × 10⁻¹⁶ Ω m² in the ab plane and 18.9 along c, with a harmonic mean of 19.4."]}, "run_times": {"this_property": ["r²SCAN single point with band energies, 2 runs (8 atoms, 294 k-points): 13 s (bands at 60 k-points) and 23 s (bands at 144 k-points) on 4 vCPUs (AMD EPYC).", "r²SCAN single point with band energies, 3 runs (8 atoms, 294 k-points): from 11 s (bands at 354 k-points) to 15 s (bands at 320 k-points) on 16 vCPUs (AMD EPYC), summing to 39 s.", "BoltzTraP2, band interpolation and Boltzmann transport, 3 runs (8 atoms): from 3 s (6 bands, 60 irreducible k-points) to 4 s (7 bands, 354 irreducible k-points) on 4 vCPUs, summing to 11 s.", "Together these used 14 vCPU-minutes."]}}